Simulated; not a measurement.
{"material": "Fd-3m CoCr₂O₄(111) on P-3m1 PtS₂(0001)", "family": "junctions of semiconductors and insulators", "design": {"substrate": "PtS2", "film": "CoCr2O4", "fit": 1}, "method": "One abrupt interface between two stoichiometric slabs in vacuum, at 0 K, with the film strained to the substrate. Indices are on the axes of each space group's standard setting. Each crystal was relaxed beforehand in r²SCAN+rVV10 in VASP. The learned potential PET-MAD ranked its faces and endings, and with D3 chose the arrangement, and but for magnetic metals and some other magnets set the film's thinning and inner displacements and each slab's far face, which DFT holds as they are. r²SCAN+rVV10 in our DFT code (PAW, 480 eV, dipole correction) relaxed up to 6 Å on each side of the interface, and the same atoms of each slab alone, for up to three pairs of endings. The values are those of the pair with the highest work of separation less the cost of its two cuts, which is the potential's less what the bare slabs gain in DFT. Band edges are those of the unstrained bulk crystals in HSE06, plus any spin–orbit shift from r²SCAN in VASP, lined up by the atoms' potentials in each slab's middle, and followed to the interface along any field there.", "check_against_measurements": {"summary": "The valence offsets were compared with published measurements on 103 pairs, whatever face was measured, and the conduction offsets on 40, many of them derived from measured gaps. They were 0.91 and 0.93 eV off (root mean square). Half of the valence offsets were within 0.38 eV, but 19 missed by over 1 eV, and the worst by 3.9 eV. Sorted afterwards, those with a face that is said to be made neutral by a partly filled plane, or with a warning of a field, did no better than predicting no change, and those with a gap of over 6 eV were about 1.2 eV off. The work and the dipole are unchecked. About a fifth of the library was added after this comparison: most of its magnets, ordered alloys and semimetals, every crystal of over 24 atoms, and those with Pr, Nd or a noble gas.", "properties": {"valence offset": {"bar": "missed, with a mean error in a change of 0.92 eV, against a bar of 0.35 and 1.76 for predicting no change", "least_change_taken_as_resolved": "0.95 eV"}, "conduction offset": {"bar": "missed, with a mean error in a change of 0.70 eV, against a bar of 0.35 and 1.42 for predicting no change", "least_change_taken_as_resolved": "0.95 eV"}}}, "known_limit": "Our DFT code often warns that a k-mesh, which is shifted off Γ, lacks the crystal's symmetry. For 107 bulk crystals with that warning, the HSE06 gaps were within 0.1 eV of VASP's. Its effect on the slabs is untested.", "warnings": ["HSE06 can miss a magnet's gap by over 1 eV. It makes those of iron(III)'s and chromium(III)'s oxides too wide, and those of manganese(II)'s compounds too narrow.", "Nothing tests how far the two crystals would react in time, or whether this interface could be grown. Other faces, endings or oxygen contents can give very different values."], "caution": "Some of these results are doubtful; see the notes after them.", "substrate": {"formula": "PtS2", "space_group": "P-3m1", "lattice_lengths_A": [3.556, 3.556, 5.094], "face": "(0001)", "cells_in_the_ending": 1, "outer_planes_before_relaxing": "S, Pt at 1.2 Å, S at 2.5 Å", "on_the_relaxed_bare_face": "each element's outermost atom lies at a depth of 0.0 Å for S and 1.2 Å for Pt", "hse06_gap_eV": 1.2, "r2scan_rvv10_gap_without_spin_orbit_coupling_eV": 0.73, "spin_orbit_coupling_included": true, "bare_ionisation_energy_eV": 5.98, "bare_electron_affinity_eV": 4.78}, "film": {"formula": "CoCr2O4", "space_group": "Fd-3m", "lattice_lengths_A": [8.302, 8.302, 8.302], "face": "(111)", "cells_in_the_ending": 2, "outer_planes_before_relaxing": "O, Cr at 1.3 Å, Co₂ at 1.8 Å, O₇ at 2.5 Å", "on_the_relaxed_bare_face": "each element's outermost atom lies at a depth of 0.0 Å for O, 1.0 Å for Cr and 1.3 Å for Co", "note": "The lattice lengths are the unstrained crystal's, and the bare levels the strained film's.", "hse06_gap_eV": 3.85, "r2scan_rvv10_gap_without_spin_orbit_coupling_eV": 1.65, "spin_orbit_coupling_included": false, "bare_ionisation_energy_eV": 6.81, "bare_electron_affinity_eV": 2.95}, "fit": "2 cells of CoCr₂O₄(111) on 6 of PtS₂(0001), with [10-1] along [1-100], in 65.7 Å² and 202 atoms; the film is strained by +4.9% and +4.9% in the plane and −3.1% along its normal", "values": {"valence_offset_eV": -1.14, "conduction_offset_eV": 1.51, "work_of_separation_J_per_m2": 0.3, "shortest_distance_across_A": 1.5, "interface_dipole_eV": -0.31, "alignment": "straddling (type I), with the lower conduction edge in PtS₂ and the higher valence edge in PtS₂"}, "standard_errors": {"valence_offset_eV": 0.02, "conduction_offset_eV": 0.02, "interface_dipole_eV": 0.03, "shortest_distance_across_A": 0.03}, "definitions": {"valence_offset_eV": "The film's valence edge less the substrate's.", "conduction_offset_eV": "The film's conduction edge less the substrate's.", "work_of_separation_J_per_m2": "The energy to part the interface into two relaxed slabs, with the film still strained.", "shortest_distance_across_A": "The shortest distance between an atom of the substrate and one of the film.", "interface_dipole_eV": "How far joining raises the film's levels against the substrate's, from where a common vacuum level puts them.", "standard_errors": "Rough allowances for tied endings, a field in a slab, charge in r²SCAN's bands or a semimetal's gap on the k-mesh. They aren't statistical, and leave out the method's own error."}, "search": ["the learned potential PET-MAD, with D3's dispersion, relaxed 32 placings of 2 pairs of endings, and has a work of separation of 0.53 J/m² for this one", "PtS₂ ends, before relaxing and in one cell of its face, in S, Pt at 1.2 Å, S at 2.5 Å", "CoCr₂O₄(111) is made neutral by a partly filled outer plane, and ends, before relaxing and in 2 cells of its face, in O, Cr at 1.3 Å, Co₂ at 1.8 Å, O₇ at 2.5 Å", "the potential has no spin, and was given Zn in place of Co and Ga in place of Cr"], "other_endings": ["in the same DFT with CoCr₂O₄ ending in O, Co at 0.7 Å, Cr at 1.3 Å, Co at 1.8 Å, which ranks 0.01 J/m² behind: valence offset −1.11 eV, conduction offset +1.54 eV, dipole −0.26 eV and work of separation 0.29 J/m², with a bare ionisation energy of 6.83 eV for CoCr₂O₄ and O–S nearest across (its joined cell's furthest atom, of Co, moved 2.20 Å; less sure, for next to no gap in the joined cell, states deep in a bare slab's gap, a rearranged joined cell, a rearranged bare slab and an unsettled relaxation)", "another pair of endings ties with the first, in this ranking or in the potential's alone, so its values could have come first"], "bonding": "shortest distance across 1.50 Å (O–S, the film's atom first); contacts within 1.17 times their covalent radii and 0.7 Å of both atoms' shortest: O–S 1.5 per nm² at 1.50 Å, Co–S 1.5 per nm² at 2.27 Å, Cr–S 1.5 per nm² at 2.32 Å", "magnetism": ["bulk CoCr₂O₄ is ferrimagnetic, with 2.6 µB on Co (opposed) and 2.8 µB on Cr and 3.0 µB for each formula unit, which came lowest from 7 collinear starts in VASP's r²SCAN before it was relaxed, by 5 meV for each magnetic atom; longer and non-collinear orders weren't tried, and the real crystal's may differ", "in our DFT code's spheres, which differ from VASP's, its magnetic atoms nearest the interface have 2.2 to 2.4 µB on Co and 2.7 µB on Cr, against 2.3 µB on Co and 2.2 µB on Cr at the bare face; inside the slab they have 2.4 to 2.5 µB on Cr and 2.4 µB on Co", "with spins started as in the bulk, the joined cell has 48.6 µB, and its parts 48.0"], "moments_of_the_structures_atoms_bohr_magnetons": [-0.0, -0.0, -0.0, -0.0, -0.0, -0.0, -0.0, -0.0, -0.0, -0.0, -0.0, -0.0, 0.0, 0.02, -0.02, -0.0, -0.0, -0.0, -0.0, -0.0, -0.0, -0.0, -0.0, 0.0, 0.0, -0.0, 0.0, 0.03, -0.0, -0.0, -0.0, -0.0, -0.0, -0.0, -0.0, -0.0, -0.0, -0.0, 0.0, -0.0, -0.0, 0.0, -0.0, 0.02, -0.05, 0.0, -0.0, -0.0, -0.0, -0.0, -0.0, -0.0, -0.0, 0.0, 0.0, -0.0, 0.0, 0.02, 0.04, -0.0, -0.0, -0.0, -0.0, 0.0, -0.0, 0.0, -0.0, -0.0, -0.0, -0.0, -0.0, -0.0, -0.0, -0.01, -0.01, -0.0, -0.0, -0.0, -0.0, -0.0, -0.0, -0.0, -0.0, 0.0, -0.0, -0.0, -0.0, -0.01, -0.05, -0.0, -0.14, 2.18, -2.32, -2.36, -0.06, -0.04, -0.06, -0.04, -0.1, -0.02, 0.01, 2.42, 2.37, 2.33, 2.36, 2.4, 2.43, -0.06, -0.03, -0.02, -0.05, -0.02, -0.05, -0.05, -0.05, -2.45, -2.4, 2.4, 2.41, -2.45, -2.41, -0.03, -0.03, -0.03, -0.04, -0.04, -0.04, -0.07, -0.07, 2.48, 2.46, 2.47, 2.48, 2.46, 2.47, -0.07, -0.07, -0.03, -0.04, -0.04, -0.03, -0.04, -0.04, -2.41, -2.41, 2.42, 2.42, -2.41, -2.41, -0.03, -0.04, -0.04, -0.03, -0.04, -0.04, -0.07, -0.07, 2.48, 2.46, 2.47, 2.48, 2.46, 2.47, -0.07, -0.07, -0.03, -0.04, -0.04, -0.03, -0.03, -0.03, -2.41, -2.41, 2.41, 2.41, -2.43, -2.41, -0.05, -0.05, -0.04, -0.05, -0.02, -0.04, -0.05, -0.06, 2.4, 2.36, 2.31, 2.43, 2.43, 2.41, 0.01, -0.04, -0.11, -0.1, -0.05, -0.03, -0.05, -2.23, -2.36, 2.7, -0.03], "structure": {"cell_A": [[0.0, 6.159, 0.0], [-10.668, 0.0, 0.0], [0.0, 0.0, 60.48]], "symbols": "S Pt S S Pt S S Pt S S Pt S S Pt S S Pt S S Pt S S Pt S S Pt S S Pt S S Pt S S Pt S S Pt S S Pt S S Pt S S Pt S S Pt S S Pt S S Pt S S Pt S S Pt S S Pt S S Pt S S Pt S S Pt S S Pt S S Pt S S Pt S S Pt S S Pt S O Cr Co Co O O O O O O O Cr Cr Cr Cr Cr Cr O O O O O O O O Co Co Cr Cr Co Co O O O O O O O O Cr Cr Cr Cr Cr Cr O O O O O O O O Co Co Cr Cr Co Co O O O O O O O O Cr Cr Cr Cr Cr Cr O O O O O O O O Co Co Cr Cr Co Co O O O O O O O O Cr Cr Cr Cr Cr Cr O O O O O O O Co Co Cr O", "substrate_atoms": 90, "positions_from_the_learned_potential_A": [[-5.34, 1.02, 7.9], [-7.12, 6.15, 9.13], [-7.12, 2.05, 10.35], [-5.33, 1.03, 12.98], [-7.11, -0.0, 14.21], [-7.11, 2.05, 15.43], [-5.33, 1.03, 18.07], [-7.11, -0.0, 19.3], [-7.11, 2.05, 20.52], [-5.33, 1.03, 23.17], [-7.11, -0.0, 24.39], [-7.11, 2.05, 25.62], [-5.38, 1.05, 28.34], [-7.1, 0.01, 29.64], [-7.13, 2.11, 30.84], [-7.12, 4.1, 7.9], [-8.89, 3.07, 9.13], [-8.89, 5.13, 10.35], [-7.11, 4.11, 12.98], [-8.89, 3.08, 14.21], [-8.89, 5.13, 15.43], [-7.11, 4.11, 18.07], [-8.89, 3.08, 19.3], [-8.89, 5.13, 20.52], [-7.11, 4.11, 23.17], [-8.89, 3.08, 24.39], [-8.89, 5.13, 25.62], [-7.07, 4.16, 28.4], [-8.88, 3.11, 29.58], [-8.9, 5.16, 30.84], [-1.78, 1.02, 7.9], [-3.56, 6.15, 9.13], [-3.56, 2.05, 10.35], [-1.78, 1.03, 12.98], [-3.56, -0.0, 14.21], [-3.56, 2.05, 15.43], [-1.78, 1.03, 18.07], [-3.56, -0.0, 19.3], [-3.56, 2.05, 20.52], [-1.78, 1.03, 23.17], [-3.56, -0.0, 24.39], [-3.56, 2.05, 25.62], [-1.76, 0.99, 28.24], [-3.56, 6.12, 29.49], [-3.55, 1.96, 30.76], [-3.56, 4.1, 7.9], [-5.34, 3.07, 9.13], [-5.34, 5.13, 10.35], [-3.56, 4.11, 12.98], [-5.33, 3.08, 14.21], [-5.33, 5.13, 15.43], [-3.56, 4.11, 18.07], [-5.33, 3.08, 19.3], [-5.33, 5.13, 20.52], [-3.56, 4.11, 23.17], [-5.33, 3.08, 24.39], [-5.33, 5.13, 25.62], [-3.58, 4.06, 28.3], [-5.34, 3.09, 29.62], [-5.29, 5.15, 30.85], [-8.89, 1.02, 7.9], [-0.0, 6.15, 9.13], [-0.0, 2.05, 10.35], [-8.89, 1.03, 12.98], [0.0, 0.0, 14.21], [-0.0, 2.05, 15.43], [-8.89, 1.03, 18.07], [0.0, 0.0, 19.3], [-0.0, 2.05, 20.52], [-8.89, 1.03, 23.17], [0.0, 0.0, 24.39], [-0.0, 2.05, 25.62], [-8.82, 1.06, 28.35], [-10.62, 0.01, 29.51], [-10.65, 2.05, 30.77], [-0.0, 4.1, 7.9], [-1.78, 3.07, 9.13], [-1.78, 5.13, 10.35], [-0.0, 4.11, 12.98], [-1.78, 3.08, 14.21], [-1.78, 5.13, 15.43], [-0.0, 4.11, 18.07], [-1.78, 3.08, 19.3], [-1.78, 5.13, 20.52], [-0.0, 4.11, 23.17], [-1.78, 3.08, 24.39], [-1.78, 5.13, 25.62], [-10.61, 4.09, 28.29], [-1.72, 3.05, 29.5], [-1.75, 5.12, 30.54], [-4.28, 5.35, 52.58], [-5.42, 4.67, 51.4], [-2.9, 5.83, 51.37], [-7.4, 1.52, 50.56], [-6.34, 3.19, 50.5], [-6.49, 5.94, 50.37], [-4.05, 4.53, 50.06], [-1.32, 0.12, 50.33], [-9.28, 1.45, 50.23], [-3.84, 1.31, 50.13], [-9.2, 4.47, 50.21], [-4.79, 6.04, 49.03], [-4.7, 2.91, 49.26], [-2.17, 1.26, 49.07], [-9.89, 2.95, 49.19], [-10.19, 6.01, 49.55], [-7.49, 4.63, 49.2], [-5.8, 4.58, 48.17], [-0.43, 1.65, 48.31], [-3.09, 2.8, 48.08], [-3.14, 0.03, 47.92], [-5.54, 1.5, 48.11], [-8.45, 5.96, 48.1], [-8.36, 3.18, 48.06], [-0.17, 4.57, 48.19], [-2.08, 4.48, 47.54], [-7.49, 1.45, 47.5], [-3.94, 1.53, 46.83], [-9.29, 4.65, 46.91], [-0.39, 1.55, 46.28], [-5.76, 4.6, 46.21], [-4.73, 0.15, 45.64], [-4.77, 2.92, 45.63], [-2.35, 1.51, 45.64], [-10.07, 3.23, 45.64], [-10.1, 6.0, 45.63], [-7.69, 4.59, 45.64], [-2.17, 4.59, 45.57], [-7.51, 1.51, 45.57], [-3.06, 3.07, 44.54], [-3.06, 6.15, 44.54], [-0.4, 4.6, 44.54], [-8.4, 6.15, 44.54], [-8.4, 3.07, 44.54], [-5.73, 1.52, 44.54], [-3.95, 1.54, 43.51], [-9.28, 4.62, 43.51], [-1.39, 5.98, 43.44], [-1.36, 3.21, 43.45], [-3.77, 4.62, 43.44], [-6.72, 2.9, 43.44], [-6.69, 0.13, 43.45], [-9.1, 1.54, 43.44], [-0.4, 1.52, 42.87], [-5.73, 4.6, 42.87], [-2.17, 4.61, 42.22], [-7.51, 1.53, 42.22], [-9.29, 4.61, 41.56], [-3.95, 1.53, 41.56], [-2.95, 3.23, 41.0], [-2.99, 6.0, 40.99], [-0.58, 4.59, 40.99], [-8.29, 0.15, 41.0], [-8.32, 2.92, 40.99], [-5.91, 1.51, 40.99], [-0.4, 1.51, 40.92], [-5.73, 4.59, 40.92], [-1.29, 6.15, 39.89], [-1.28, 3.07, 39.89], [-9.29, 1.52, 39.89], [-6.62, 3.07, 39.89], [-6.62, 6.15, 39.89], [-3.95, 4.6, 39.89], [-2.17, 4.62, 38.87], [-7.51, 1.54, 38.87], [-10.28, 2.9, 38.79], [-10.25, 0.13, 38.8], [-1.99, 1.54, 38.79], [-4.95, 5.98, 38.79], [-4.91, 3.21, 38.8], [-7.33, 4.62, 38.79], [-9.28, 4.62, 38.2], [-3.95, 1.5, 38.21], [-0.39, 1.55, 37.57], [-5.72, 4.58, 37.6], [-7.6, 1.42, 36.91], [-2.2, 4.49, 36.95], [-1.32, 0.07, 36.44], [-1.28, 2.82, 36.37], [-9.52, 1.51, 36.29], [-6.51, 3.1, 36.44], [-6.54, 5.95, 36.28], [-4.14, 4.55, 36.31], [-9.14, 4.83, 36.2], [-4.02, 1.47, 36.19], [-10.19, 2.85, 34.94], [-10.42, 5.99, 35.32], [-7.49, 4.37, 35.36], [-4.94, 6.01, 35.18], [-4.87, 3.02, 35.28], [-2.18, 1.47, 35.32], [-0.49, 1.32, 34.27], [-5.84, 4.43, 34.26], [-8.43, 3.17, 34.21], [-0.32, 4.46, 34.35], [-3.14, 2.86, 34.09], [-3.26, 0.07, 34.1], [-5.52, 1.54, 33.9], [-7.07, 2.47, 33.14], [-2.15, 4.54, 33.84], [-3.85, 1.48, 33.01], [-1.81, 5.24, 32.04]], "relaxed_positions_A": [[-5.34, 1.02, 7.9], [-7.12, 6.15, 9.13], [-7.12, 2.05, 10.35], [-5.33, 1.03, 12.98], [-7.11, 0.0, 14.21], [-7.11, 2.05, 15.43], [-5.33, 1.03, 18.07], [-7.11, 0.0, 19.3], [-7.11, 2.05, 20.52], [-5.33, 1.03, 23.17], [-7.11, 0.0, 24.39], [-7.11, 2.05, 25.62], [-5.37, 1.25, 28.37], [-7.05, 0.24, 29.72], [-7.03, 2.32, 30.97], [-7.12, 4.1, 7.9], [-8.89, 3.07, 9.13], [-8.89, 5.13, 10.35], [-7.11, 4.11, 12.98], [-8.89, 3.08, 14.21], [-8.89, 5.13, 15.43], [-7.11, 4.11, 18.07], [-8.89, 3.08, 19.3], [-8.89, 5.13, 20.52], [-7.11, 4.11, 23.17], [-8.89, 3.08, 24.39], [-8.89, 5.13, 25.62], [-7.05, 4.37, 28.48], [-8.83, 3.32, 29.68], [-8.86, 5.38, 30.93], [-1.78, 1.02, 7.9], [-3.56, 6.15, 9.13], [-3.56, 2.05, 10.35], [-1.78, 1.03, 12.98], [-3.56, 0.0, 14.21], [-3.56, 2.05, 15.43], [-1.78, 1.03, 18.07], [-3.56, 0.0, 19.3], [-3.56, 2.05, 20.52], [-1.78, 1.03, 23.17], [-3.56, 0.0, 24.39], [-3.56, 2.05, 25.62], [-1.7, 1.18, 28.25], [-3.51, 6.35, 29.47], [-3.51, 2.18, 30.78], [-3.56, 4.1, 7.9], [-5.34, 3.07, 9.13], [-5.34, 5.13, 10.35], [-3.56, 4.11, 12.98], [-5.33, 3.08, 14.21], [-5.33, 5.13, 15.43], [-3.56, 4.11, 18.07], [-5.33, 3.08, 19.3], [-5.33, 5.13, 20.52], [-3.56, 4.11, 23.17], [-5.33, 3.08, 24.39], [-5.33, 5.13, 25.62], [-3.55, 4.24, 28.29], [-5.27, 3.3, 29.64], [-5.19, 5.45, 30.93], [-8.89, 1.02, 7.9], [-0.0, 6.15, 9.13], [-0.0, 2.05, 10.35], [-8.89, 1.03, 12.98], [0.0, 0.0, 14.21], [0.0, 2.05, 15.43], [-8.89, 1.03, 18.07], [0.0, 0.0, 19.3], [0.0, 2.05, 20.52], [-8.89, 1.03, 23.17], [0.0, 0.0, 24.39], [0.0, 2.05, 25.62], [-8.76, 1.27, 28.44], [-10.58, 0.22, 29.57], [-10.65, 2.26, 30.82], [-0.0, 4.1, 7.9], [-1.78, 3.07, 9.13], [-1.78, 5.13, 10.35], [0.0, 4.11, 12.98], [-1.78, 3.08, 14.21], [-1.78, 5.13, 15.43], [0.0, 4.11, 18.07], [-1.78, 3.08, 19.3], [-1.78, 5.13, 20.52], [0.0, 4.11, 23.17], [-1.78, 3.08, 24.39], [-1.78, 5.13, 25.62], [-10.5, 4.32, 28.32], [-1.7, 3.24, 29.49], [-1.73, 5.3, 30.53], [-4.33, 5.18, 52.5], [-5.48, 4.5, 51.32], [-2.96, 5.66, 51.29], [-7.46, 1.34, 50.48], [-6.4, 3.02, 50.43], [-6.55, 5.76, 50.3], [-4.1, 4.36, 49.98], [-1.37, -0.06, 50.26], [-9.33, 1.27, 50.15], [-3.89, 1.14, 50.05], [-9.26, 4.3, 50.13], [-4.85, 5.87, 48.95], [-4.75, 2.74, 49.18], [-2.23, 1.08, 48.99], [-9.95, 2.78, 49.11], [-10.24, 5.83, 49.48], [-7.55, 4.45, 49.13], [-5.85, 4.41, 48.09], [-0.49, 1.48, 48.23], [-3.14, 2.62, 48.01], [-3.19, -0.15, 47.85], [-5.59, 1.32, 48.04], [-8.5, 5.79, 48.03], [-8.41, 3.01, 47.98], [-0.23, 4.4, 48.11], [-2.14, 4.31, 47.47], [-7.55, 1.27, 47.42], [-4.0, 1.35, 46.75], [-9.34, 4.48, 46.83], [-0.44, 1.38, 46.2], [-5.81, 4.43, 46.14], [-4.79, -0.02, 45.57], [-4.82, 2.74, 45.56], [-2.41, 1.33, 45.56], [-10.12, 3.06, 45.57], [-10.16, 5.82, 45.56], [-7.74, 4.41, 45.56], [-2.23, 4.42, 45.49], [-7.56, 1.34, 45.49], [-3.12, 2.89, 44.46], [-3.12, 5.97, 44.46], [-0.45, 4.43, 44.46], [-8.45, 5.97, 44.46], [-8.45, 2.89, 44.46], [-5.79, 1.35, 44.46], [-4.01, 1.36, 43.44], [-9.34, 4.44, 43.44], [-1.45, 5.8, 43.36], [-1.41, 3.04, 43.37], [-3.83, 4.45, 43.36], [-6.78, 2.72, 43.36], [-6.75, -0.04, 43.37], [-9.16, 1.37, 43.36], [-0.45, 1.34, 42.8], [-5.78, 4.42, 42.8], [-2.23, 4.43, 42.14], [-7.56, 1.35, 42.14], [-9.34, 4.44, 41.48], [-4.01, 1.36, 41.48], [-3.01, 3.06, 40.92], [-3.04, 5.82, 40.91], [-0.63, 4.41, 40.92], [-8.34, -0.02, 40.92], [-8.38, 2.74, 40.91], [-5.97, 1.33, 40.92], [-0.45, 1.34, 40.84], [-5.79, 4.42, 40.84], [-1.34, 5.97, 39.82], [-1.34, 2.89, 39.82], [-9.34, 1.35, 39.82], [-6.68, 2.89, 39.82], [-6.67, 5.97, 39.82], [-4.01, 4.43, 39.82], [-2.23, 4.44, 38.79], [-7.56, 1.36, 38.79], [-10.34, 2.72, 38.71], [-10.3, -0.04, 38.72], [-2.05, 1.37, 38.72], [-5.0, 5.8, 38.71], [-4.97, 3.04, 38.72], [-7.38, 4.45, 38.72], [-9.35, 4.43, 38.11], [-4.0, 1.34, 38.15], [-0.44, 1.35, 37.5], [-5.78, 4.42, 37.52], [-7.62, 1.26, 36.84], [-2.24, 4.38, 36.85], [-1.3, -0.05, 36.35], [-1.27, 2.7, 36.29], [-9.54, 1.28, 36.25], [-6.57, 2.97, 36.36], [-6.62, 5.75, 36.26], [-4.21, 4.4, 36.28], [-9.34, 4.43, 36.14], [-4.06, 1.28, 36.2], [-10.26, 2.83, 35.1], [-10.45, 5.91, 35.2], [-7.56, 4.22, 35.28], [-4.95, 5.9, 35.17], [-4.89, 2.83, 35.23], [-2.25, 1.31, 35.2], [-0.53, 1.28, 34.26], [-5.88, 4.22, 34.21], [-8.47, 3.01, 34.16], [-0.46, 4.38, 34.28], [-3.24, 2.67, 34.06], [-3.27, -0.1, 34.15], [-5.58, 1.35, 34.05], [-6.91, 2.54, 33.23], [-2.25, 4.39, 33.69], [-4.0, 1.29, 32.88], [-1.88, 5.37, 32.03]], "largest_force_eV_per_A": 0.068}, "notes_on_the_results": {"warnings": ["In the slab of CoCr₂O₄, the elements' potentials have shifted from the bulk's by amounts that differ by 0.32 eV, and their mean places its edges.", "Alone, the slab of CoCr₂O₄ has states deep in its gap, as a face that isn't fully reconstructed does. Its bare levels, the dipole and the work may therefore be far from a real surface's, and so may the line-up where the crystals hardly bond.", "The joined cell has next to no gap in r²SCAN, so the offsets depend on how the states there are filled.", "The joined cell has rearranged, moving an atom of O in CoCr₂O₄ by 4.0 Å, and another search could end elsewhere.", "The crystals have begun to react or mix, and the values include that. These atoms have lost at least half of their shortest bonds to their own crystal, and are bonded to the other: 1 O of CoCr₂O₄ (from Cr to S).", "Alone, the slab of CoCr₂O₄ has rearranged, moving an atom of Co by 1.5 Å, much as in the joined cell. Its bare levels are that slab's, and the work is measured against it."]}, "run_times": ["structure search with the learned potential PET-MAD and D3 (202 atoms): 619 s on 16 vCPUs (AMD EPYC).", "r²SCAN+rVV10 potentials and edges of a bulk crystal in our DFT code, 2 runs (3 to 14 atoms): 4 to 11 s each on 16 vCPUs (AMD EPYC).", "HSE06 band edges of a bulk crystal in our DFT code, 2 runs (3 to 14 atoms): 6 to 33 s each on 16 vCPUs (AMD EPYC, Intel Xeon).", "r²SCAN+rVV10 relaxation of a slab in our DFT code, 6 runs (202 atoms): 3,678 to 4,497 s each on 60 vCPUs (Intel Xeon).", "r²SCAN+rVV10 single point of a slab in our DFT code, 2 runs (202 atoms): 1,030 to 1,160 s each on 60 vCPUs (Intel Xeon).", "r²SCAN+rVV10 relaxation of a slab in our DFT code, 4 runs (90 to 112 atoms): 79 to 4,179 s each on 16 vCPUs (Intel Xeon).", "r²SCAN+rVV10 single point of a slab in our DFT code, 3 runs (90 to 112 atoms): 65 to 498 s each on 16 vCPUs (Intel Xeon)."]}